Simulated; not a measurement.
{"material": "Pmc2₁ AlInN₂(010) [wurtzite (10-10)] on F-43m BN(100)", "family": "junctions of semiconductors and insulators", "design": {"substrate": "BN F-43m", "film": "AlInN2", "fit": 1}, "method": "One abrupt interface between two stoichiometric slabs in vacuum, at 0 K, with the film strained to the substrate. Indices are on the axes of each space group's standard setting. Each crystal was relaxed beforehand in r²SCAN+rVV10 in VASP. The learned potential PET-MAD ranked its faces and endings, and with D3 chose the arrangement, and but for magnetic metals and some other magnets set the film's thinning and inner displacements and each slab's far face, which DFT holds as they are. r²SCAN+rVV10 in our DFT code (PAW, 480 eV, dipole correction) relaxed up to 6 Å on each side of the interface, and the same atoms of each slab alone, for up to three pairs of endings. The values are those of the pair with the highest work of separation less the cost of its two cuts, which is the potential's less what the bare slabs gain in DFT. Band edges are those of the unstrained bulk crystals in HSE06, plus any spin–orbit shift from r²SCAN in VASP, lined up by the atoms' potentials in each slab's middle, and followed to the interface along any field there.", "check_against_measurements": {"summary": "The valence offsets were compared with published measurements on 103 pairs, whatever face was measured, and the conduction offsets on 40, many of them derived from measured gaps. They were 0.91 and 0.93 eV off (root mean square). Half of the valence offsets were within 0.38 eV, but 19 missed by over 1 eV, and the worst by 3.9 eV. Sorted afterwards, those with a face that is said to be made neutral by a partly filled plane, or with a warning of a field, did no better than predicting no change, and those with a gap of over 6 eV were about 1.2 eV off. The work and the dipole are unchecked. About a fifth of the library was added after this comparison: most of its magnets, ordered alloys and semimetals, every crystal of over 24 atoms, and those with Pr, Nd or a noble gas.", "properties": {"valence offset": {"bar": "missed, with a mean error in a change of 0.92 eV, against a bar of 0.35 and 1.76 for predicting no change", "least_change_taken_as_resolved": "0.95 eV"}, "conduction offset": {"bar": "missed, with a mean error in a change of 0.70 eV, against a bar of 0.35 and 1.42 for predicting no change", "least_change_taken_as_resolved": "0.95 eV"}}}, "known_limit": "Our DFT code often warns that a k-mesh, which is shifted off Γ, lacks the crystal's symmetry. For 107 bulk crystals with that warning, the HSE06 gaps were within 0.1 eV of VASP's. Its effect on the slabs is untested.", "warnings": ["Under this face, AlInN₂'s ordered cell has planes with unlike shares of In and Al, where a random alloy's are alike. So its bare levels and the values belong to this ordering and ending, and needn't be the alloy's.", "AlInN₂ is a small ordered cell, which stands for a crystal whose mixed atoms are usually disordered. Its gap and band edges may differ from a random one's by a few tenths of an eV.", "Nothing tests how far the two crystals would react in time, or whether this interface could be grown. Other faces, endings or oxygen contents can give very different values."], "caution": "Some of these results are doubtful; see the notes after them.", "substrate": {"formula": "BN", "space_group": "F-43m", "lattice_lengths_A": [3.611, 3.611, 3.611], "face": "(100)", "cells_in_the_ending": 2, "outer_planes_before_relaxing": "B, N₂ at 0.9 Å, B₂ at 1.8 Å, N₂ at 2.7 Å", "on_the_relaxed_bare_face": "each element's outermost atom lies at a depth of 0.0 Å for B and 0.4 Å for N", "hse06_gap_eV": 5.79, "r2scan_rvv10_gap_without_spin_orbit_coupling_eV": 4.96, "spin_orbit_coupling_included": false, "bare_ionisation_energy_eV": 6.31, "bare_electron_affinity_eV": 0.51}, "film": {"formula": "AlInN2", "space_group": "Pmc2_1", "lattice_lengths_A": [3.288, 5.762, 5.368], "face": "(010)", "cells_in_the_ending": 1, "outer_planes_before_relaxing": "InN, AlN at 1.0 Å, AlN at 2.7 Å", "on_the_relaxed_bare_face": "each element's outermost atom lies at a depth of 0.0 Å for N, 0.1 Å for In and 0.8 Å for Al", "note": "The lattice lengths are the unstrained crystal's, and the bare levels the strained film's.", "hse06_gap_eV": 2.51, "r2scan_rvv10_gap_without_spin_orbit_coupling_eV": 1.75, "spin_orbit_coupling_included": true, "bare_ionisation_energy_eV": 5.81, "bare_electron_affinity_eV": 3.3}, "fit": "3 cells of AlInN₂(010) on 8 of BN(100), with [001] along [01-1], in 52.1 Å² and 224 atoms; the film is strained by +3.5% and −4.9% in the plane and +0.6% along its normal", "values": {"valence_offset_eV": -0.92, "conduction_offset_eV": -4.2, "work_of_separation_J_per_m2": 2.5, "shortest_distance_across_A": 1.47, "interface_dipole_eV": -1.42, "alignment": "staggered (type II), with the lower conduction edge in AlInN₂ and the higher valence edge in BN"}, "standard_errors": {}, "definitions": {"valence_offset_eV": "The film's valence edge less the substrate's.", "conduction_offset_eV": "The film's conduction edge less the substrate's.", "work_of_separation_J_per_m2": "The energy to part the interface into two relaxed slabs, with the film still strained.", "shortest_distance_across_A": "The shortest distance between an atom of the substrate and one of the film.", "interface_dipole_eV": "How far joining raises the film's levels against the substrate's, from where a common vacuum level puts them."}, "search": ["the learned potential PET-MAD, with D3's dispersion, relaxed 32 placings of 2 pairs of endings, and has a work of separation of 2.92 J/m² for this one", "BN(100) is made neutral by a partly filled outer plane, and ends, before relaxing and in 2 cells of its face, in B, N₂ at 0.9 Å, B₂ at 1.8 Å, N₂ at 2.7 Å", "AlInN₂ ends, before relaxing and in one cell of its face, in InN, AlN at 1.0 Å, AlN at 2.7 Å", "AlInN₂'s indices are on its ordered cell's axes, and its (010) is the (10-10) face of its parent wurtzite"], "other_endings": [], "bonding": "shortest distance across 1.47 Å (N–B, the film's atom first); contacts within 1.17 times their covalent radii and 0.7 Å of both atoms' shortest: N–B 7.7 per nm² at 1.47–1.57 Å, In–N 11.5 per nm² at 2.10–2.28 Å", "structure": {"cell_A": [[0.0, 5.106, 0.0], [-10.212, 0.0, 0.0], [0.0, 0.0, 50.4]], "symbols": "B N N B B N N B B N N B B N N B B N N B B N N B B N N B B N N B B N N B B N N B B N N B B N N B B N N B B N N B B N N B B N N B B N N B B N N B B N N B B N N B B N N B B N N B B N N B B N N B B N N B B N N B B N N B B N N B B N N B B N N B B N N B B N N B In N Al N N Al N In In N Al N N Al N In In N Al N N Al N In In N Al N N Al N In In N Al N N Al N In In N Al N N Al N In In N Al N N Al N In In N Al N N Al N In In N Al N N Al N In In N Al N N Al N In In N Al N N Al N In In N Al N N Al N In", "substrate_atoms": 128, "positions_from_the_learned_potential_A": [[-5.11, 0.0, 7.28], [-5.11, 3.84, 7.66], [-5.11, 1.27, 7.67], [-6.38, 3.83, 8.57], [-6.38, 1.28, 8.57], [-6.37, 2.55, 9.48], [-3.84, 2.55, 9.48], [-5.11, 0.0, 10.38], [-5.11, 2.55, 10.38], [-5.11, 3.83, 11.27], [-5.11, 1.28, 11.27], [-6.38, 3.83, 12.18], [-6.38, 1.28, 12.18], [-6.38, 2.55, 13.08], [-3.83, 2.55, 13.08], [-5.11, 0.0, 13.98], [-5.11, 2.55, 13.98], [-5.11, 3.83, 14.88], [-5.11, 1.28, 14.88], [-3.83, 1.28, 15.79], [-6.38, 1.28, 15.79], [-6.38, 2.55, 16.69], [-3.83, 2.55, 16.69], [-5.11, 0.03, 17.56], [-5.1, 2.57, 17.55], [-5.11, 3.86, 18.41], [-5.11, 1.32, 18.43], [-3.88, 1.32, 19.37], [-6.33, 1.32, 19.37], [-6.29, 2.64, 20.25], [-3.92, 2.64, 20.25], [-5.11, 2.9, 21.04], [-7.66, 2.55, 7.28], [-7.66, 1.29, 7.66], [-7.66, 3.82, 7.67], [-8.94, 1.28, 8.57], [-8.93, 3.83, 8.57], [-8.92, 5.11, 9.48], [-6.4, 5.11, 9.48], [-7.66, 2.55, 10.38], [-7.66, 0.0, 10.38], [-7.66, 1.28, 11.27], [-7.66, 3.83, 11.27], [-8.94, 1.28, 12.18], [-8.94, 3.83, 12.18], [-8.94, 0.0, 13.08], [-6.38, 0.0, 13.08], [-7.66, 2.55, 13.98], [-7.66, 0.0, 13.98], [-7.66, 1.28, 14.88], [-7.66, 3.83, 14.88], [-6.38, 3.83, 15.79], [-8.94, 3.83, 15.79], [-8.94, 0.0, 16.69], [-6.38, 0.0, 16.69], [-7.66, 2.55, 17.58], [-7.66, 5.1, 17.6], [-7.66, 1.3, 18.49], [-7.67, 3.8, 18.47], [-6.35, 3.89, 19.32], [-8.89, 3.77, 19.45], [-8.75, 5.03, 20.35], [-6.34, 0.03, 20.13], [-7.41, 0.22, 21.01], [-0.0, 0.0, 7.28], [-0.0, 3.84, 7.66], [-0.0, 1.27, 7.67], [-1.28, 3.83, 8.57], [-1.28, 1.28, 8.57], [-1.26, 2.55, 9.48], [-8.95, 2.55, 9.48], [-10.21, 0.0, 10.38], [-10.21, 2.55, 10.38], [-10.21, 3.83, 11.27], [-10.21, 1.28, 11.27], [-1.28, 3.83, 12.18], [-1.28, 1.28, 12.18], [-1.28, 2.55, 13.08], [-8.94, 2.55, 13.08], [-10.21, 0.0, 13.98], [-10.21, 2.55, 13.98], [-10.21, 3.83, 14.88], [-10.21, 1.28, 14.88], [-8.94, 1.28, 15.79], [-1.28, 1.28, 15.79], [-1.28, 2.55, 16.69], [-8.94, 2.55, 16.69], [-0.0, 5.09, 17.62], [-10.21, 2.53, 17.63], [-0.0, 3.82, 18.55], [-0.0, 1.22, 18.54], [-8.91, 1.22, 19.45], [-1.31, 1.23, 19.45], [-1.23, 2.47, 20.39], [-8.98, 2.47, 20.39], [-0.0, 2.06, 21.15], [-2.56, 2.55, 7.28], [-2.55, 1.29, 7.66], [-2.55, 3.82, 7.67], [-3.83, 1.28, 8.57], [-3.83, 3.83, 8.57], [-3.82, 5.11, 9.48], [-1.29, 5.11, 9.48], [-2.55, 2.55, 10.38], [-2.55, 0.0, 10.38], [-2.55, 1.28, 11.27], [-2.55, 3.83, 11.27], [-3.83, 1.28, 12.18], [-3.83, 3.83, 12.18], [-3.83, 0.0, 13.08], [-1.28, 0.0, 13.08], [-2.55, 2.55, 13.98], [-2.55, 0.0, 13.98], [-2.55, 1.28, 14.88], [-2.55, 3.83, 14.88], [-1.28, 3.83, 15.79], [-3.83, 3.83, 15.79], [-3.83, 0.0, 16.69], [-1.28, 0.0, 16.69], [-2.55, 2.55, 17.58], [-2.54, 5.11, 17.59], [-2.55, 1.3, 18.49], [-2.54, 3.8, 18.47], [-1.32, 3.77, 19.45], [-3.86, 3.89, 19.32], [-3.87, 0.03, 20.13], [-1.46, 5.03, 20.35], [-2.8, 0.22, 21.01], [-6.81, 0.42, 43.05], [-6.81, 3.46, 43.12], [-8.51, 3.06, 42.34], [-8.51, 1.21, 42.14], [-8.51, 3.75, 40.56], [-8.51, 0.49, 40.38], [-6.81, 0.94, 39.58], [-6.81, 3.1, 39.49], [-6.8, 0.54, 37.45], [-6.8, 3.49, 37.35], [-8.51, 3.05, 36.5], [-8.51, 1.21, 36.37], [-8.51, 3.76, 34.78], [-8.51, 0.5, 34.64], [-6.8, 0.93, 33.8], [-6.8, 3.1, 33.7], [-6.8, 0.54, 31.66], [-6.8, 3.49, 31.55], [-8.51, 3.05, 30.71], [-8.51, 1.21, 30.57], [-8.51, 3.76, 28.98], [-8.51, 0.5, 28.85], [-6.8, 0.93, 28.0], [-6.8, 3.1, 27.9], [-6.72, 0.52, 25.86], [-6.73, 3.47, 25.65], [-8.55, 3.1, 24.98], [-8.49, 1.26, 25.0], [-8.68, 3.87, 23.31], [-8.57, 0.61, 23.34], [-7.05, 0.77, 22.3], [-7.39, 2.88, 22.05], [-10.21, 0.42, 43.05], [-10.21, 3.46, 43.12], [-1.7, 3.06, 42.34], [-1.7, 1.21, 42.14], [-1.7, 3.75, 40.56], [-1.7, 0.49, 40.38], [-10.21, 0.94, 39.58], [-10.21, 3.1, 39.49], [-10.21, 0.54, 37.45], [-10.21, 3.49, 37.35], [-1.7, 3.05, 36.5], [-1.7, 1.21, 36.37], [-1.7, 3.76, 34.78], [-1.7, 0.5, 34.64], [-10.21, 0.93, 33.8], [-10.21, 3.1, 33.7], [-10.21, 0.54, 31.66], [-10.21, 3.49, 31.55], [-1.7, 3.05, 30.71], [-1.7, 1.21, 30.57], [-1.7, 3.76, 28.98], [-1.7, 0.5, 28.85], [-10.21, 0.93, 28.0], [-10.21, 3.1, 27.9], [-10.21, 0.56, 25.96], [-10.21, 3.54, 25.84], [-1.66, 3.1, 24.99], [-1.72, 1.27, 25.0], [-1.53, 3.88, 23.31], [-1.64, 0.61, 23.34], [-0.01, 1.32, 22.42], [-0.0, 4.3, 21.82], [-3.4, 0.42, 43.05], [-3.4, 3.46, 43.12], [-5.1, 3.06, 42.34], [-5.11, 1.21, 42.14], [-5.1, 3.75, 40.56], [-5.1, 0.49, 40.38], [-3.4, 0.94, 39.58], [-3.4, 3.1, 39.49], [-3.4, 0.54, 37.45], [-3.4, 3.49, 37.35], [-5.1, 3.05, 36.5], [-5.1, 1.21, 36.37], [-5.1, 3.76, 34.78], [-5.1, 0.5, 34.64], [-3.4, 0.93, 33.8], [-3.4, 3.1, 33.7], [-3.4, 0.54, 31.66], [-3.4, 3.49, 31.55], [-5.1, 3.05, 30.71], [-5.1, 1.21, 30.57], [-5.1, 3.76, 28.98], [-5.1, 0.5, 28.85], [-3.4, 0.93, 28.0], [-3.4, 3.1, 27.9], [-3.49, 0.52, 25.86], [-3.48, 3.47, 25.65], [-5.11, 2.93, 24.71], [-5.1, 1.06, 24.51], [-5.11, 3.46, 22.48], [-5.11, 0.31, 22.72], [-3.16, 0.77, 22.31], [-2.82, 2.88, 22.05]], "relaxed_positions_A": [[-5.11, 0.0, 7.28], [-5.11, 3.84, 7.66], [-5.11, 1.27, 7.67], [-6.38, 3.83, 8.57], [-6.38, 1.28, 8.57], [-6.37, 2.55, 9.48], [-3.84, 2.55, 9.48], [-5.11, 0.0, 10.38], [-5.11, 2.55, 10.38], [-5.11, 3.83, 11.27], [-5.11, 1.28, 11.27], [-6.38, 3.83, 12.18], [-6.38, 1.28, 12.18], [-6.38, 2.55, 13.08], [-3.83, 2.55, 13.08], [-5.11, 0.0, 13.98], [-5.11, 2.55, 13.98], [-5.11, 3.83, 14.88], [-5.11, 1.28, 14.88], [-3.83, 1.28, 15.79], [-6.38, 1.28, 15.79], [-6.38, 2.55, 16.69], [-3.83, 2.55, 16.69], [-5.11, 0.02, 17.56], [-5.11, 2.57, 17.56], [-5.11, 3.86, 18.42], [-5.11, 1.32, 18.46], [-3.88, 1.32, 19.38], [-6.33, 1.33, 19.38], [-6.29, 2.66, 20.28], [-3.92, 2.66, 20.28], [-5.11, 2.92, 21.06], [-7.66, 2.55, 7.28], [-7.66, 1.29, 7.66], [-7.66, 3.82, 7.67], [-8.94, 1.28, 8.57], [-8.93, 3.83, 8.57], [-8.92, 5.11, 9.48], [-6.4, 5.11, 9.48], [-7.66, 2.55, 10.38], [-7.66, 0.0, 10.38], [-7.66, 1.28, 11.27], [-7.66, 3.83, 11.27], [-8.94, 1.28, 12.18], [-8.94, 3.83, 12.18], [-8.94, 0.0, 13.08], [-6.38, 0.0, 13.08], [-7.66, 2.55, 13.98], [-7.66, 0.0, 13.98], [-7.66, 1.28, 14.88], [-7.66, 3.83, 14.88], [-6.38, 3.83, 15.79], [-8.94, 3.83, 15.79], [-8.94, 0.0, 16.69], [-6.38, 0.0, 16.69], [-7.66, 2.55, 17.58], [-7.67, 5.1, 17.6], [-7.66, 1.29, 18.5], [-7.67, 3.8, 18.48], [-6.36, 3.9, 19.33], [-8.9, 3.77, 19.44], [-8.77, 5.02, 20.37], [-6.35, 0.03, 20.16], [-7.43, 0.22, 21.01], [-0.0, 0.0, 7.28], [-0.0, 3.84, 7.66], [-0.0, 1.27, 7.67], [-1.28, 3.83, 8.57], [-1.28, 1.28, 8.57], [-1.26, 2.55, 9.48], [-8.95, 2.55, 9.48], [-10.21, 0.0, 10.38], [-10.21, 2.55, 10.38], [-10.21, 3.83, 11.27], [-10.21, 1.28, 11.27], [-1.28, 3.83, 12.18], [-1.28, 1.28, 12.18], [-1.28, 2.55, 13.08], [-8.94, 2.55, 13.08], [-10.21, 0.0, 13.98], [-10.21, 2.55, 13.98], [-10.21, 3.83, 14.88], [-10.21, 1.28, 14.88], [-8.94, 1.28, 15.79], [-1.28, 1.28, 15.79], [-1.28, 2.55, 16.69], [-8.94, 2.55, 16.69], [-0.0, 5.09, 17.61], [-10.21, 2.54, 17.62], [0.0, 3.82, 18.55], [-0.0, 1.22, 18.55], [-8.9, 1.22, 19.44], [-1.31, 1.22, 19.44], [-1.23, 2.47, 20.4], [-8.99, 2.47, 20.4], [-0.0, 2.03, 21.14], [-2.56, 2.55, 7.28], [-2.55, 1.29, 7.66], [-2.55, 3.82, 7.67], [-3.83, 1.28, 8.57], [-3.83, 3.83, 8.57], [-3.82, 5.11, 9.48], [-1.29, 5.11, 9.48], [-2.55, 2.55, 10.38], [-2.55, 0.0, 10.38], [-2.55, 1.28, 11.27], [-2.55, 3.83, 11.27], [-3.83, 1.28, 12.18], [-3.83, 3.83, 12.18], [-3.83, 0.0, 13.08], [-1.28, 0.0, 13.08], [-2.55, 2.55, 13.98], [-2.55, 0.0, 13.98], [-2.55, 1.28, 14.88], [-2.55, 3.83, 14.88], [-1.28, 3.83, 15.79], [-3.83, 3.83, 15.79], [-3.83, 0.0, 16.69], [-1.28, 0.0, 16.69], [-2.55, 2.55, 17.58], [-2.55, 5.1, 17.6], [-2.55, 1.3, 18.5], [-2.54, 3.8, 18.49], [-1.31, 3.77, 19.44], [-3.85, 3.9, 19.33], [-3.87, 0.03, 20.16], [-1.45, 5.02, 20.37], [-2.79, 0.22, 21.01], [-6.81, 0.39, 43.07], [-6.81, 3.44, 43.14], [-8.51, 3.04, 42.36], [-8.51, 1.18, 42.16], [-8.51, 3.73, 40.58], [-8.51, 0.47, 40.4], [-6.81, 0.92, 39.6], [-6.81, 3.08, 39.51], [-6.81, 0.52, 37.47], [-6.81, 3.46, 37.37], [-8.51, 3.03, 36.52], [-8.51, 1.18, 36.39], [-8.51, 3.73, 34.8], [-8.51, 0.48, 34.66], [-6.81, 0.91, 33.82], [-6.81, 3.07, 33.72], [-6.81, 0.52, 31.68], [-6.81, 3.46, 31.58], [-8.51, 3.03, 30.73], [-8.51, 1.18, 30.59], [-8.51, 3.73, 29.0], [-8.51, 0.48, 28.87], [-6.81, 0.91, 28.02], [-6.81, 3.07, 27.92], [-6.71, 0.51, 25.86], [-6.73, 3.45, 25.69], [-8.55, 3.09, 25.01], [-8.49, 1.25, 25.03], [-8.68, 3.87, 23.35], [-8.57, 0.6, 23.35], [-7.06, 0.78, 22.32], [-7.44, 2.87, 22.03], [-10.22, 0.39, 43.07], [-10.21, 3.44, 43.14], [-1.7, 3.04, 42.36], [-1.71, 1.18, 42.16], [-1.7, 3.73, 40.58], [-1.7, 0.47, 40.4], [-10.21, 0.92, 39.6], [-10.21, 3.08, 39.51], [-10.21, 0.52, 37.47], [-10.21, 3.46, 37.37], [-1.7, 3.03, 36.52], [-1.7, 1.18, 36.39], [-1.7, 3.73, 34.8], [-1.7, 0.48, 34.66], [-10.21, 0.91, 33.82], [-10.21, 3.07, 33.72], [-10.21, 0.52, 31.68], [-10.21, 3.46, 31.58], [-1.7, 3.03, 30.73], [-1.7, 1.18, 30.59], [-1.7, 3.73, 29.0], [-1.7, 0.48, 28.87], [-10.21, 0.91, 28.02], [-10.21, 3.07, 27.92], [-10.21, 0.54, 25.97], [-10.21, 3.51, 25.86], [-1.67, 3.09, 25.01], [-1.72, 1.25, 25.03], [-1.54, 3.87, 23.35], [-1.64, 0.6, 23.35], [-0.0, 1.31, 22.43], [-0.0, 4.28, 21.83], [-3.41, 0.39, 43.07], [-3.41, 3.44, 43.14], [-5.11, 3.04, 42.36], [-5.11, 1.18, 42.16], [-5.11, 3.73, 40.58], [-5.11, 0.47, 40.4], [-3.41, 0.92, 39.6], [-3.41, 3.08, 39.51], [-3.4, 0.52, 37.47], [-3.4, 3.46, 37.37], [-5.11, 3.03, 36.52], [-5.11, 1.18, 36.39], [-5.11, 3.73, 34.8], [-5.11, 0.48, 34.66], [-3.4, 0.91, 33.82], [-3.4, 3.07, 33.72], [-3.4, 0.52, 31.68], [-3.4, 3.46, 31.58], [-5.11, 3.03, 30.73], [-5.11, 1.18, 30.59], [-5.11, 3.73, 29.0], [-5.11, 0.48, 28.87], [-3.4, 0.91, 28.02], [-3.4, 3.07, 27.92], [-3.51, 0.51, 25.86], [-3.48, 3.45, 25.69], [-5.11, 2.93, 24.65], [-5.11, 1.05, 24.51], [-5.11, 3.44, 22.54], [-5.11, 0.29, 22.67], [-3.16, 0.78, 22.32], [-2.78, 2.87, 22.03]], "largest_force_eV_per_A": 0.219}, "notes_on_the_results": {"warnings": ["BN's bare levels, and so the dipole, are those of its partly filled plane, and may be far from a real surface's. So may the line-up, where the crystals hardly bond.", "The slab of AlInN₂ carries a field, by which its levels are put 0.17 eV lower at the interface than in its middle. The values are less sure for that.", "The joined cell has rearranged, moving an atom of In in AlInN₂ by 1.2 Å, and another search could end elsewhere."]}, "run_times": ["structure search with the learned potential PET-MAD and D3 (224 atoms): 1,355 s on 16 vCPUs (AMD EPYC).", "r²SCAN+rVV10 potentials and edges of a bulk crystal in our DFT code, 2 runs (2 to 8 atoms): 5 s each on 16 vCPUs (AMD EPYC).", "HSE06 band edges of a bulk crystal in our DFT code, 2 runs (2 to 8 atoms): 6 to 9 s each on 16 vCPUs (AMD EPYC).", "r²SCAN+rVV10 relaxation of a slab in our DFT code, 3 runs (96 to 224 atoms): 62 to 791 s each on 16 vCPUs (AMD EPYC).", "r²SCAN+rVV10 single point of a slab in our DFT code, 3 runs (96 to 224 atoms): 25 to 149 s each on 16 vCPUs (AMD EPYC)."]}